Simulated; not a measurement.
{"formula": "Rb2Li2TiS4", "space_group": "P4_2/mcm", "property": "effective masses", "method": {"name": "r²SCAN+rVV10 without spin–orbit coupling or phonons, as the bare bands' conductivity masses, averaged over each edge's carriers at 300 K", "program": "The DFT code and BoltzTraP2 26.3.1", "known_error": "In our tests against HSE06 with spin–orbit coupling, r²SCAN's mean masses were 8% off for the electrons of 12 semiconductors and 13% off for the holes of nine, which were mostly too light."}, "notes": ["A carrier's mass is the harmonic mean over directions.", "The distance to the next band is the least at one k-point, among the states within 0.1 eV of the edge.", "The remaining notes are on the crystal's structure and ground state.", "The gap in r²SCAN+rVV10 is typically 20 to 30% too narrow, by our tests."], "values": {"electron_mass_mₑ": 2.1, "electron_masses_by_direction_mₑ": {"in the ab plane": 1.8, "along c": 3.3}, "electron_density_of_states_mass_mₑ": 2.2, "effective_density_of_conduction_states_at_300_K_per_cm3": 8.4e+19, "conduction_bottom_at": "Γ", "distance_to_the_next_conduction_band_eV": 0.0, "hole_mass_mₑ": 1.3, "hole_masses_by_direction_mₑ": {"in the ab plane": 1.5, "along c": 1.1}, "hole_density_of_states_mass_mₑ": 2.1, "effective_density_of_valence_states_at_300_K_per_cm3": 7.7e+19, "valence_top_at": "X", "distance_to_the_next_valence_band_eV": 0.27}, "structure": {"cell": {"a": 5.869, "c": 12.936}, "sites": [["Rb", "4i", 0.2677, 0.2677, 0], ["Li", "4e", 0, 0.5, 0.25], ["Ti", "2b", 0, 0, 0.25], ["S", "8o", 0.2245, 0.2245, 0.3483]], "relaxed_in": "r²SCAN+rVV10", "starting_structure": "a guess, made by putting other elements into another crystal's structure, and relaxing or resizing it with learned potentials"}, "ground_state": {"method": "r²SCAN+rVV10", "program": "dft", "energy_above_hull_meV_per_atom": 0, "magnetic_order": "none"}, "run_times": {"this_property": ["r²SCAN+rVV10 single point with band energies, 6 runs (18 atoms, 32 k-points): from 5 s (bands at 24 k-points) to 32 s (bands at 320 k-points) on 16 vCPUs, summing to 1.9 min.", "BoltzTraP2, band interpolation and Boltzmann transport (18 atoms, 7 bands, 398 irreducible k-points): 9 s on 4 vCPUs (AMD EPYC).", "Together these used 31 vCPU-minutes."]}}